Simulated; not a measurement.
{"series": "Adsorption of light diatomic gases on fluorinated bixbyite Y₂O₃(111), with 3.1 bridging F per nm²", "what_changes": "the molecule", "about": "These values are gathered from the members' own records, and the series may have further members that aren't given here. A pair of members is compared in the methods that have both. The methods disagree on it if two put it in opposite orders, each by more than any stated margin, and it's otherwise too close to tell if one is within that margin. Signs are counted likewise. A percentage is null where the mean size is within the margin. Agreement between methods doesn't show that they're right.", "quantities": [{"quantity": "adsorption energy, in eV", "methods_and_checks": ["Plane-wave PAW DFT, with one adsorbate in a periodic slab's cell. A learned potential proposed the poses, r²SCAN+rVV10 relaxed the best, and the other functionals took its lowest structure, which they relaxed again on metals and left as it was elsewhere, so another form may be lower in them. Each value is for the lowest structure found in which the adsorbate stays whole, counted from the clean slab and the free adsorbate, and is negative for binding. A member that reacted in every start, or in effect in its lowest structure, is missing. Reactions weren't searched for and no barrier was calculated, so a member with no remark on a lower product may be only metastable too. Members can also differ in their cell, as each one's coverage shows, and unlike surfaces in their slab's thickness and in how fully they're ended."], "members": [{"member": "H2", "note": "0.5 per nm²; H partly bonded to the surface's Y at 2.67 Å; its class is unchecked against measurements", "r²SCAN+rVV10": -0.16, "rev-vdW-DF2": -0.14, "RPBE-D3": -0.15, "HSE06-D3": -0.19, "ωB97M-V": -0.17}, {"member": "N2", "note": "0.5 per nm²; N bonded to the surface's Y at 2.73 Å; its class is unchecked against measurements", "r²SCAN+rVV10": -0.3, "rev-vdW-DF2": -0.27, "RPBE-D3": -0.24, "HSE06-D3": -0.33, "ωB97M-V": -0.29}, {"member": "CO", "note": "0.5 per nm²; C bonded to the surface's Y at 2.75 Å; its class is unchecked against measurements", "r²SCAN+rVV10": -0.44, "rev-vdW-DF2": -0.4, "RPBE-D3": -0.35, "HSE06-D3": -0.46, "ωB97M-V": -0.39}, {"member": "NO", "note": "0.5 per nm²; N bonded to the surface's Y at 2.78 Å; its class is unchecked against measurements", "r²SCAN+rVV10": -0.51, "rev-vdW-DF2": -0.47, "RPBE-D3": -0.33, "HSE06-D3": -0.33, "ωB97M-V": -0.25}, {"member": "O2", "note": "0.5 per nm²; O bonded to the surface's Y at 2.88 Å; its class is unchecked against measurements", "r²SCAN+rVV10": -0.27, "rev-vdW-DF2": -0.22, "RPBE-D3": -0.13, "HSE06-D3": -0.17, "ωB97M-V": -0.21}], "agreement": {"margin": 0.05, "all methods": {"on_each_member's_sign": {"agree": 5, "disagree": 0}, "on_each_pair's_order": {"agree": 5, "disagree": 1, "too_close_to_tell": 4}}, "rev-vdW-DF2 against r²SCAN+rVV10": {"on_each_member's_sign": {"agree": 5, "disagree": 0}, "on_each_pair's_order": {"agree": 9, "disagree": 0, "too_close_to_tell": 1}, "mean_difference": 0.036, "mean_absolute_difference_as_percent_of_the_mean_size": 10.7, "mean_absolute_difference_in_changes_between_members_as_percent_of_their_mean_size": 8.0}, "RPBE-D3 against r²SCAN+rVV10": {"on_each_member's_sign": {"agree": 5, "disagree": 0}, "on_each_pair's_order": {"agree": 7, "disagree": 0, "too_close_to_tell": 3}, "mean_difference": 0.096, "mean_absolute_difference_as_percent_of_the_mean_size": 28.6, "mean_absolute_difference_in_changes_between_members_as_percent_of_their_mean_size": 48.3}, "HSE06-D3 against r²SCAN+rVV10": {"on_each_member's_sign": {"agree": 5, "disagree": 0}, "on_each_pair's_order": {"agree": 6, "disagree": 1, "too_close_to_tell": 3}, "mean_difference": 0.04, "mean_absolute_difference_as_percent_of_the_mean_size": 21.4, "mean_absolute_difference_in_changes_between_members_as_percent_of_their_mean_size": 63.2}, "ωB97M-V against r²SCAN+rVV10": {"on_each_member's_sign": {"agree": 5, "disagree": 0}, "on_each_pair's_order": {"agree": 5, "disagree": 1, "too_close_to_tell": 4}, "mean_difference": 0.074, "mean_absolute_difference_as_percent_of_the_mean_size": 23.2, "mean_absolute_difference_in_changes_between_members_as_percent_of_their_mean_size": 67.8}}}]}